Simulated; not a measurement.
{"property": "local vibrational modes of a defect", "host": "monoclinic HfO₂", "formula": "HfO2", "defect": "C on a site of O paired with Ti on a site of Hf", "symbol": "C_O–Ti_Hf", "charge": "+2", "space_group_of_the_host": "P2_1/c", "series": ["Local modes of C on a site of O paired with another defect, in monoclinic HfO₂", "Local modes of C_O–Ti_Hf in monoclinic HfO₂, by charge", "Local modes of C_O–Ti_Hf(+2) across hosts"], "method": "Every value is calculated by DFT, and not measured, in the plane-wave PAW program VASP 6.6.1, and is in the meta-GGA r²SCAN unless it's under another method's name. The cell has 96 sites, on the lattice of r²SCAN in our DFT code, with one mean-value k-point, a cutoff of 500 eV and the PAW files C_GW_new, Hf_sv_GW, O_GW_new and Ti_sv_GW. Its charge has a uniform background, and its forces no correction for that. Each run began with a rough one in PBEsol, from neutral atoms, whose mismatch in charge can set off a BRMIX warning there. The form and spin that it starts from were the lowest at this charge in HSE06, in a search of many sites, shapes and spins in our DFT code, on an earlier build, in which this charge is stable for some Fermi levels. That leaves out states whose carrier spreads into the host's bands. Such a search misses a lower form in about 4% of cases. r²SCAN relaxed that start, and moved the light atom (C#1) by ±0.02 Å along three axes. The other force constants began as the perfect supercell's in r²SCAN, with guessed springs for new bonds. Those that a local mode needs were then calculated, by further moves along it, until at least 95% of it lay along calculated moves. That analysis is by our own code. To compare methods, the screened hybrid HSE06 and the GGAs PBEsol and RPBE were each set to relax the defect in that cell, and to move it there along the highest of those modes, up to three (only the highest of a degenerate set), allowing for a small change in their shape. All keep that one lattice. Each method's own would change its values. There is no dispersion term, spin–orbit coupling, temperature or zero-point expansion of the lattice.", "lab_check": "For modes of heavier atoms, r²SCAN passed a check against 45 measured lines in semiconductors, with none in an oxide. It found no mode for one. Its harmonic values of the rest were 2.0% off on average and 9% at worst, and its changes between defects in one host were 8% off, with the right sign in 269 of the 270 that were over 3%. HSE06 was about 2% off, and PBEsol and RPBE 3 to 4% too low. Over both H and heavier atoms, 45 isotope shifts were 4.6% off. Most of the measured lines were read in abstracts, reviews and tables, and no mode in a gap of the host's bands was among them.", "known_error": "In 95 defects in oxides, nitrides and other crystals with wide gaps, a cell of about twice this size changed local modes by 0.5% on average and 2.6% at most, but for one that relaxed otherwise. A 2×2×2 k-mesh changed those of about 120 defects by 0.2% on average and 3% at most. Harder PAW files at 950 eV changed 115 defects' modes by 0.5% on average and 7% at most. Moving every atom changed three defects' by at most 0.2%. A mode near a band's edge can count as local in one cell and not in another, and one can be missed if it's weakly localised, above all in a gap, or if it lies mostly on a displaced neighbour. Under 1,000 cm⁻¹ HSE06's values, which come from its forces, are now and then rough. ", "definitions": "A local mode here lies outside the perfect crystal's phonon bands (over 1% above their top, or in a gap and 2.5% clear of them), and has at least 30% of its kinetic energy on the light atoms and their neighbours. The defect's other atoms may have modes of their own, which are given apart, and only where they were calculated and lie over 2% above the bands. The point group is that of the atoms within about 3 Å of the defect, to 0.05 Å. Modes that it makes degenerate are given as one, at their mean, since the cell's shape and its k-points can split them, and can lower the point group too. Wavenumbers are harmonic unless they're called anharmonic, and are for each element's commonest isotope. Whether a mode shows in infrared absorption or Raman scattering isn't calculated. A light atom's force constants and own wavenumbers are with every other atom held, along its three principal axes, and aren't lines of a spectrum. Its quartiles are those of the wavenumbers among which its kinetic energy along that axis is shared once all atoms move. Inside the host's bands these are rough, since they rest mostly on the perfect crystal's force constants, and are no sharp lines. A small v is a vacancy.", "structure_in_r²SCAN": {"shape": "One Ti lies 0.39 Å from a 7-fold site of Hf, with 6 O at 1.95 to 2.33 Å and 1 C at 1.97 Å. One C lies between the sites, with 2 O at 1.47 to 1.49 Å, 1 Ti at 1.97 Å and 2 Hf at 2.41 to 2.75 Å. A 3-fold site of O is empty, 2.32 Å from the Ti and 1.02 Å from the C. Those two atoms are 1.97 Å apart.", "point_group": "C1", "atoms_Å": {"C#1": "0.000 0.000 0.000", "O#2": "0.330 -1.436 0.027", "O#3": "-0.377 0.114 1.441", "Ti#4": "-1.713 -0.969 -0.124", "Hf#5": "1.630 1.726 -0.418", "Hf#6": "1.178 -1.254 2.148"}, "largest_force_left_eV/Å": 0.008}, "electrons_in_r²SCAN": {"net_spin_μB": 0, "least_gap_within_one_spin_at_the_k_point_eV": 2.29, "energies_of_other_net_spins_above_it_unrelaxed_eV": {"2 μB": 1.82}}, "top_of_the_host's_phonon_bands_in_r²SCAN": "820 cm⁻¹, from the force constants of a perfect cell of 144 sites. Those lack the long-range field of the longest longitudinal optical waves, which may lie higher, or in a gap. Without that field a gap among the optical bands can also close, and a mode in it then isn't listed.", "local_modes": [{"r²SCAN_wavenumber_cm⁻¹": 900, "degeneracy": 1, "lies": "10% above the host's phonon bands", "shares_of_its_kinetic_energy": {"C#1": 0.7, "O#2": 0.14, "O#3": 0.08, "Ti#4": 0.03}, "moves_for_a_longest_of_1": {"C#1": "0.44 0.80 -0.41", "O#2": "0.11 -0.37 0.04", "O#3": "-0.06 -0.01 0.29", "Ti#4": "-0.10 -0.04 -0.01"}, "changes_of_bonds_with_those_moves": {"C#1–O#2": 1.07, "C#1–O#3": 0.74, "C#1–Ti#4": 0.86, "C#1–Hf#5": -0.95, "C#1–Hf#6": 0.5}, "isotopes_in_r²SCAN": [{"change": "¹³C in place of ¹²C at C#1", "wavenumber_cm⁻¹": 876, "shift_cm⁻¹": -24.2}], "by_method_cm⁻¹": {"r²SCAN": 900, "HSE06": 957, "PBEsol": 898, "RPBE": 894}, "methods'_range_as_%_of_their_mean": 6.8}], "light_atoms_in_r²SCAN": [{"atom": "C#1", "neighbours_Å": {"O#2": 1.473, "O#3": 1.494, "Ti#4": 1.972, "Hf#5": 2.41, "Hf#6": 2.752}, "principal_axes": [{"axis": "-0.64 -0.72 0.26", "force_constant_eV/Å²": 29.1, "own_wavenumber_cm⁻¹": 812, "quartiles_cm⁻¹": [790, 900, 900]}, {"axis": "0.63 -0.32 0.71", "force_constant_eV/Å²": 21.2, "own_wavenumber_cm⁻¹": 693, "quartiles_cm⁻¹": [510, 790, 800]}, {"axis": "-0.43 0.62 0.66", "force_constant_eV/Å²": 11.3, "own_wavenumber_cm⁻¹": 505, "quartiles_cm⁻¹": [240, 540, 670]}]}], "bonds_by_method_Å": {"mean from C#1 to O#2 and O#3": {"r²SCAN": 1.484, "HSE06": 1.458, "PBEsol": 1.476, "RPBE": 1.492}}, "host_crystal": {"primitive_cell_Å": ["5.1136 0.0000 -0.0068", "0.0000 5.1816 0.0000", "-0.8647 0.0000 5.2237"], "supercell_matrices": {"96 sites": [[0, 0, -2], [2, 0, 1], [-1, -2, 0]]}}, "run_times": ["r²SCAN relaxation, force constants and local modes, in VASP, in the small cell (96 atoms): 5,049 s on 16 vCPUs (AMD EPYC).", "HSE06 relaxation and displacements, in VASP, in the small cell (96 atoms): 6,106 s on 32 vCPUs (Intel Xeon).", "PBEsol relaxation and displacements, in VASP, in the small cell (96 atoms): 885 s on 16 vCPUs (AMD EPYC).", "RPBE relaxation and displacements, in VASP, in the small cell (96 atoms): 1,664 s on 16 vCPUs (AMD EPYC).", "r²SCAN single point at another spin, in VASP, in the small cell (96 atoms): 299 s on 32 vCPUs (AMD EPYC)."]}